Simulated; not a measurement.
{"title": "Diffusion of Al through Nb₂N, as an interstitial", "series": ["Al in conducting nitrides, between the sites", "Guests in Nb₂N, between the sites"], "method": "Plane-wave PAW DFT in our DFT code, in a neutral periodic cell of the ideal crystal, of fixed size, at 0 K, with no zero-point energy or spin–orbit coupling. The learned potential PET-OMat-S 1.0 proposed starting structures, and gives none of the values. r²SCAN relaxed them with quicker settings: a 2×2×2 k-mesh, a smearing of 0.2 eV, coarser grids, larger cores for a host's late metals, and plane waves that fade out around 390 eV. r²SCAN's energies are single points at those structures, on a 6×6×6 mesh (interpolated from a coarser one) with that cutoff at 510 eV and a search for lower electronic and magnetic states, and are extrapolated from a smearing of 0.1 eV to none. PBEsol, RPBE and optB86b-vdW gave single points on the coarse mesh, with spin only where r²SCAN has moments and with those structures stretched to each one's own lattice, and take r²SCAN's correction for the mesh. HSE06 did likewise at r²SCAN's lattice, for r²SCAN's lowest form and highest saddle alone, though a hybrid on so coarse a mesh is unreliable in a conductor.", "search": "The potential found 20 forms and tried 67 paths between them. r²SCAN then made 22 relaxations, screened the saddles that could matter by single points, and made 7 climbing-image elastic bands, from bent starts. No saddle's vibrations were calculated. The search lets the guest push out a host atom that stays near, but adds no other defect to the ideal crystal. This is diffusion through the perfect lattice, while in a real film grain boundaries are often much faster.", "definitions": "The migration barrier is the highest saddle of the lowest path found on which the guest can travel without end, over the defect's lowest form. The highest saddle over the guest's own element is the solution energy plus the barrier. The guest comes from face-centred cubic Al. A relaxation volume is by how much the defect would swell the crystal at a fixed shape (which the bulk modulus also assumes), and directions are on the conventional cell's three axes.", "known_errors": "Interstitials' barriers in compounds haven't been checked against measurements. In tests, a final mesh 1.6 times as dense moved 9 barriers by 0.01 eV on average (0.4% of their size, and 0.03 eV at most), and 21 vacancies' formation energies by 0.03 eV on average (1.4% of their size, and 0.13 eV at most). Cells of twice the size moved 14 barriers by 0.09 eV on average (3.0% of their size, and 0.39 eV at most), and 12 vacancies' formation energies by 0.07 eV on average (2.3% of their size, and 0.29 eV at most). VASP in our DFT code's place moved 7 barriers by 0.01 eV on average (0.3% of their size, and 0.02 eV at most), and 4 vacancies' formation energies by 0.01 eV on average (0.3% of their size, and 0.02 eV at most). The search can miss a lower path or form. Of 53 routes that a test searched again, twice as hard and with other potentials, 4 ended with a saddle or a resting form over 0.1 eV lower, and 2 with one that much higher, by up to 23% of the barrier. ", "host": {"name": "Nb₂N", "structure": "ε-Fe₂N type, a hexagonal metal with half its octahedral holes filled", "space_group": "P-31m (162)", "r²SCAN lattice constants, Å": [5.304, 5.304, 4.977], "r²SCAN bulk modulus, GPa": 270, "supercell": "108 sites, at least 11.72 Å from their images", "formation energy, eV per atom": {"r²SCAN": -1.05, "PBEsol": -1.07, "RPBE": -0.81, "optB86b-vdW": -1.05}, "r²SCAN mean Bader charges, e": {"Nb": 0.89, "N": -1.78}, "r²SCAN chemical potentials, in eV from the pure elements'": {"Nb-rich": {"Nb": 0.0, "N": -3.15}, "N-rich": {"Nb": -1.58, "N": 0.0}}}, "values": {"migration barrier, eV": {"r²SCAN": 1.86, "PBEsol": 1.59, "RPBE": 1.66, "optB86b-vdW": 1.6, "HSE06": 2.11}, "solution energy, eV": {"r²SCAN": 4.96, "PBEsol": 5.17, "RPBE": 4.93, "optB86b-vdW": 4.94}, "highest saddle over the guest's own element, eV": {"r²SCAN": 6.83, "PBEsol": 6.76, "RPBE": 6.59, "optB86b-vdW": 6.54}, "directions": "That barrier is for travel within the (0 0 1) plane or any equivalent.", "migration barrier in all three dimensions, eV": {"r²SCAN": 2.37, "PBEsol": 2.25, "RPBE": 2.19, "optB86b-vdW": 2.24}, "with the guest never resting on a host atom's site": {"lowest such form over the lowest of all, eV": {"r²SCAN": 0.41, "PBEsol": 0.27, "RPBE": 0.31, "optB86b-vdW": 0.29}, "migration barrier from that form, eV": {"r²SCAN": 1.45, "PBEsol": 1.33, "RPBE": 1.35, "optB86b-vdW": 1.3}}, "agreement": "r²SCAN, PBEsol, RPBE and optB86b-vdW put the migration barrier from 1.59 to 1.86 eV, a spread of 15% of r²SCAN's value."}, "rates": {"about": "Each is log₁₀ of a rate in s⁻¹, as ν exp(−E/kT) with that functional's energy. ν is 5.2 THz, the frequency in a sine-shaped well of the limiting hop's r²SCAN height, length and mass. That leaves out the entropy and the number of equivalent hops, which can add two or more decades, and an error of 0.1 eV is 0.75 decades at 400 °C.", "one interstitial's passages over the highest saddle": {"100 °C": {"r²SCAN": -12.4, "PBEsol": -8.8, "RPBE": -9.7, "optB86b-vdW": -8.8}, "400 °C": {"r²SCAN": -1.2, "PBEsol": 0.8, "RPBE": 0.3, "optB86b-vdW": 0.8}, "800 °C": {"r²SCAN": 4.0, "PBEsol": 5.2, "RPBE": 4.9, "optB86b-vdW": 5.2}}}, "the lowest form, in r²SCAN": {"form": "The guest is on a site of N, 0.38 Å from its centre. An atom of N (2.8 Å from the guest) lies off the sites, 2.17 Å from an atom of Nb.", "guest's nearest atoms' distances, Å": {"Nb": [2.38, 2.38, 2.38, 2.49, 2.49, 2.49], "N": [2.82]}, "guest's Bader charge, e": 0.48, "guest's Bader volume, Å³": 10.9, "guest's moment, μB": 0.0, "relaxation volume, Å³": 18.3, "atoms around the guest (x y z from it, Å)": "Nb -0.86 1.93 -1.09; Nb 2.10 -0.22 -1.09; Nb -1.25 -1.71 -1.09; Nb 1.01 -1.55 1.66; Nb 0.84 1.65 1.66; Nb -1.85 -0.10 1.66; N 0.00 0.00 2.82; N 2.73 -1.60 0.41; N 0.02 3.16 0.41; N -2.75 -1.57 0.41"}, "the highest saddle, in r²SCAN": {"on a hop in which": "the guest moves 3.06 Å", "guest's nearest atoms' distances, Å": {"Nb": [2.24, 2.24, 2.64, 2.64, 2.64, 2.64], "N": [2.72, 2.73]}, "guest's Bader charge, e": 0.55, "guest's Bader volume, Å³": 10.6, "guest's moment, μB": 0.0, "relaxation volume, Å³": 15.5, "atoms around the guest (x y z from it, Å)": "Nb -0.67 1.16 -1.80; Nb 0.67 -1.16 1.80; Nb -0.41 -2.29 -1.26; Nb 2.18 -0.79 -1.26; Nb -2.18 0.79 1.27; Nb 0.41 2.28 1.27; N -1.36 2.36 -0.01; N 1.36 -2.36 0.02; N 1.33 0.80 -2.60; N -1.36 -0.75 -2.60; N -1.33 -0.80 2.61; N 1.36 0.75 2.61; Nb -3.03 -0.74 -1.26; Nb 2.16 2.26 -1.26; Nb -2.16 -2.26 1.26; Nb 3.03 0.74 1.26"}, "path": {"about": "Energies here are r²SCAN's with the quicker settings, over form A, which is the lowest with the final ones. These hops can be repeated without end, and each round advances the guest by 2.65 Å along [0 1 0] on average.", "forms": {"A": {"energy, eV": 0.0, "form": "The guest is on a site of N, 0.38 Å from its centre. An atom of N (2.8 Å from the guest) lies off the sites, 2.17 Å from an atom of Nb."}, "B": {"energy, eV": 0.45, "form": "The guest lies off the sites, 2.15 Å from the nearest."}}, "hops": [{"from": "B", "to": "B", "in which": "the guest moves 3.06 Å", "top, eV": 1.86}]}, "run_times": ["r²SCAN relaxation of the perfect supercell, in our DFT code (108 atoms): 61 s on 16 vCPUs (AMD EPYC).", "r²SCAN single points at the full cutoff, on the fine mesh with a search for lower electronic states, and on the coarse mesh, in our DFT code, 4 runs (108 to 109 atoms): 679 to 1,511 s each on 16 vCPUs (AMD EPYC, Intel Xeon).", "single points in PBEsol, RPBE, optB86b-vdW, in our DFT code, 2 runs (108 to 109 atoms): 146 to 1,111 s each on 8 vCPUs (AMD EPYC).", "relaxations of a reference crystal or molecule in each functional, in our DFT code, 8 runs (1 to 9 atoms): 4 to 87 s each on 8 vCPUs (AMD EPYC).", "a search for forms and paths with the learned potential PET-OMat-S 1.0, which only proposes structures (109 atoms): 1,193 s on 8 vCPUs (AMD EPYC).", "a stretch of the search for the lowest path, which is many r²SCAN relaxations and elastic bands, in our DFT code, 3 runs (109 atoms): 733 to 2,839 s each on 16 vCPUs (AMD EPYC, Intel Xeon).", "r²SCAN single points at the full cutoff, on the fine mesh with a search for lower electronic states, and on the coarse mesh, in our DFT code (109 atoms): 588 s on 32 vCPUs (AMD EPYC).", "single points in HSE06, in our DFT code (109 atoms): 53 s on one H200."]}